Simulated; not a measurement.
{"formula": "Tl4RhSbCl12", "space_group": "P4/mmm", "property": "orbital make-up of the electronic states", "method": {"name": "r²SCAN+rVV10, with Löwdin's projections of the states", "program": "our DFT code", "known_error": "In our tests on 61 crystals, our DFT code and VASP agreed within 0.05 eV on a centre and 1 point on a share nine times in ten, but another choice of orbitals often changes a share by 10 to 60% of itself, and typically moves a centre by 0.1 eV, or by 0.3 for an early metal's d and 0.7 for a metal's p."}, "notes": ["Our DFT code projects the states on free atoms' orbitals, made orthogonal by Löwdin's method, and our own script averages over energy, so counts and shares are approximate.", "A shell's centre is the mean energy of the middle 80% of its filled states, over all its element's atoms, and its marks are the means around their 10% and 90% points. Its count includes its share of the bonds, so a formally empty shell has one too.", "Energies are from the valence-band top, and states are counted down to −12 eV, or −17 for Tl 6s, Tl 6p, Sb 5s, Sb 5p and Cl 3p. A shell may have gaps between its marks, so its centre is a mean and needn't be a level. Weight in a distant band can pull a mark far out, and the centre too.", "The shares of the highest filled and the lowest empty state are means over any states that are degenerate with them. Those within 0.3 eV can differ, since a flatter band nearby can outweigh that state.", "The rest of the states lies in shells that aren't named, such as most elements' outer s, or in no orbital, as between the atoms. Most metals' empty p shells aren't projected on, so their neighbours' counts and shares take in part of that weight.", "These states are calculated without spin–orbit coupling, which would split Sb 5p and Tl 6p."], "caution": "The crystal's structure or ground state is in some doubt; see the notes after the results.", "structure": {"cell": {"a": 6.86, "c": 9.892}, "sites": [["Tl", "4i", 0, 0.5, 0.2184], ["Rh", "1a", 0, 0, 0], ["Sb", "1d", 0.5, 0.5, 0.5], ["Cl", "2g", 0, 0, 0.2373], ["Cl", "2h", 0.5, 0.5, 0.2566], ["Cl", "4j", 0.2416, 0.2416, 0], ["Cl", "4k", 0.2544, 0.2544, 0.5]], "relaxed_in": "r²SCAN+rVV10", "starting_structure": "a guess, made by putting other elements into another crystal's structure, and relaxing or resizing it with learned potentials"}, "values": {"filled_shells": {"Tl 6s": {"electrons_per_atom": 2.0, "centre_eV": -3.55, "lower_mark_eV": -5.2, "upper_mark_eV": -1.2}, "Tl 6p": {"electrons_per_atom": 0.7, "centre_eV": null, "lower_mark_eV": null, "upper_mark_eV": -1.0}, "Rh 4d": {"electrons_per_atom": 7.6, "centre_eV": -2.05, "lower_mark_eV": -4.5, "upper_mark_eV": -0.1}, "Sb 5s": {"electrons_per_atom": 0.9, "centre_eV": -9.63, "lower_mark_eV": -9.7, "upper_mark_eV": -9.0}, "Sb 5p": {"electrons_per_atom": 2.2, "centre_eV": null, "lower_mark_eV": null, "upper_mark_eV": -5.5}, "Cl 3p": {"electrons_per_atom": 5.3, "centre_eV": -2.88, "lower_mark_eV": -5.1, "upper_mark_eV": -1.3}}, "shares_within_0.3_eV_of_the_valence_band_top_percent": {"Rh 4d": 56, "Cl 3p": 36, "Tl 6s": 4, "Tl 6p": 3, "the rest": 1}, "shares_within_0.3_eV_of_the_conduction_band_bottom_percent": {"Cl 3p": 61, "Sb 5s": 33, "Rh 4d": 1, "the rest": 4}, "shares_of_the_highest_filled_state_percent": {"Rh 4d": 50, "Cl 3p": 42, "Tl 6s": 6, "the rest": 1}, "shares_of_the_lowest_empty_state_percent": {"Cl 3p": 59, "Sb 5s": 34, "Rh 4d": 1, "the rest": 6}}, "ground_state": {"method": "r²SCAN+rVV10", "program": "our DFT code", "energy_above_hull_meV_per_atom": 0, "magnetic_order": "none"}, "notes_on_the_results": {"notes": ["Part of Tl 6p lies far down, among the s bands, which pull its lower mark down to −15.3 eV, and can pull its centre too, which comes out at −5.34 eV, so neither is given as a value.", "Part of Sb 5p lies far down, among the s bands, which pull its lower mark down to −16.0 eV, and can pull its centre too, which comes out at −8.69 eV, so neither is given as a value.", "The remaining notes are on the crystal's structure and ground state.", "In our tests on compounds of Rh, Ir, Pd, Pt or Au with oxygen or a halogen, so narrow a gap in r²SCAN+rVV10 was typically 45 to 65% narrower than HSE06's, which may itself be too wide."]}, "run_times": {"this_property": ["Our DFT code, r²SCAN+rVV10 single point with density of states (18 atoms, 75 k-points, 384-point k-mesh for the density of states): 16 s on 16 vCPUs (AMD EPYC)."]}}